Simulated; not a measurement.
{"property": "how strain changes a point defect's energies", "host": "α-Al2O3", "formula": "Al2O3", "defect": "C on a site of O paired with Mg on a site of Al", "symbol": "C_O–Mg_Al", "method": "Plane-wave PAW DFT in our DFT code, in a supercell of 190 sites with one k-point away from Γ, Gaussian smearing of 0.01 eV and no symmetry, at 0 K and without vibrations, dispersion or spin–orbit coupling. Each charge starts from its own lowest site, structure and spin, which a search of many sites, rebonded shapes and random moves had found in r²SCAN and HSE06, without strain and with an older build. HSE06 relaxed the atoms to 0.005 eV/Å without strain, and to 0.01 at each strain of the series. DD-r²SCAN and r²SCAN each moved the atoms again, without strain. Each method has its own lattice and elastic constants, and its cutoff's middle is 510 eV in HSE06, 570 eV in DD-r²SCAN and 570 eV in r²SCAN. DD-r²SCAN is a dielectric-dependent global hybrid on r²SCAN, whose 32.2% of exact exchange is the inverse of r²SCAN's optical permittivity. G₀W₀ gives only the slope of the host's gap, on r²SCAN's orbitals and lattice and among 4×4×4 k-points. Each relaxed cell was searched for lower electronic states, with an open shell's net spin held. A strained one starts from the unstrained structure and magnetic order, so another form may come lower under strain. Dipoles come from the stress less the perfect supercell's, averaged over the defect's own symmetry. Charged formation energies have Kumagai and Oba's correction, with r²SCAN's static permittivity and its slope in the strain. Their dipoles take the band edge's own slope, in place of the program's estimated offset.", "known_error": "Against measurements, and as a share of their mean size, HSE06 missed the volumes of 12 dopants in Si, Ge, GaAs and diamond by 20% on average, the pressure shifts of 16 levels in Si, Ge, GaAs and InP by 19%, and the traceless dipoles of 6 defects in Si and diamond by 26%, with every clear sign right. Most of those levels' shifts are largely the band's own. No other host was checked, and so no oxide or nitride.", "definitions": "Strain and stress are positive in tension. The conventional cell's a lies along x and its b in the plane of x and y, and tensors are listed as xx, yy, zz, yz, xz and xy. The elastic dipole is minus the formation energy's slope in the strain, with the atoms' chemical potentials fixed. The relaxation volume is that energy's slope in the pressure, where 1 Å³ is 6.24 meV/GPa. It's the crystal's change of volume at a fixed number of sites. An atom's listed neighbours are only its nearest, and may leave out bonds that are over about a tenth longer. A charged defect's values depend on where its electrons go, and have the Fermi level tied to the valence band's top unless they name the conduction band. Where a strain splits either edge, dipoles and slopes take its mean, while the series takes the highest valence state and the lowest conduction one. Under biaxial strain the crystal is a film on the named plane with a free face, and under uniaxial stress a bar along the named direction with free sides, both by linear elasticity. Slopes are for the printed orientation under each equivalent plane or direction. The series takes at each sign the one that lowers the energy most, as if the defect could turn. Each charge is oriented and turned by itself, so the difference of two charges' printed slopes needn't be a level's. The values hold only for the printed form and its copies under the host's symmetry. Any form on an unlike site or along an unlike bond wasn't strained, though it can lie close in energy and have slopes of the other sign.", "notes": ["By the search it can also take the charge -3, -2, +2, +3 and +5, at which it wasn't strained.", "All the methods share a supercell and k-point that needn't have the host's symmetry. Where an unpaired electron has nearly equal orbitals to choose from, that can pick one or turn the dipole."], "host_crystal": {"space_group": "R-3c", "a_b_c_Å": {"HSE06": [4.753, 4.753, 12.98], "DD-r²SCAN": [4.719, 4.719, 12.89], "r²SCAN": [4.759, 4.759, 12.996]}, "volume_per_atom_Å3": {"HSE06": 8.46, "DD-r²SCAN": 8.29, "r²SCAN": 8.5}, "bulk_modulus_GPa": {"HSE06": 258, "DD-r²SCAN": 277, "r²SCAN": 255}, "elastic_constants_in_HSE06_GPa": {"C11": 500, "C12": 166, "C13": 121, "C14": 21, "C24": -21, "C33": 503, "C44": 150, "C56": 21, "C66": 167}, "band_gap_eV": {"HSE06": 8.17, "DD-r²SCAN": 10.51, "r²SCAN": 7.15}, "gap_under_pressure_meV_per_GPa": {"HSE06": 51.3, "DD-r²SCAN": 50.2, "r²SCAN": 49.6, "G₀W₀": 56.8}, "dipole_to_add_per_unit_charge_for_the_conduction_band_in_HSE06_eV": [17.6, 17.6, 5.3, 0.0, 0.0, 0.0]}, "states": [{"charge": 1, "net_spin_μB": 0, "structure_in_HSE06": {"point_group_within_0.1_Å": "1", "in_words": "One Mg has 5 O at 1.87 to 2.16 Å, 1 C at 2.13 Å and 1 Al at 2.67 Å, and lies 0.16 Å from a site of Al, which in the perfect crystal has 6 neighbours at a mean 1.91 Å. One C lies between the sites, with 2 O at 1.53 to 1.55 Å, 2 Al at 2.02 to 2.06 Å and 1 Mg at 2.13 Å. A site of O, which in the perfect crystal has 4 neighbours at a mean 1.91 Å, is empty, with 1 Mg at 1.94 Å and 3 Al at 1.97 to 2.10 Å from its middle. The host's other largest moves are O by 0.43 Å and O by 0.41 Å.", "nearest_atoms_Å": ["Mg 1.28 -0.17 -0.23", "C -0.78 0.37 -0.32", "O -1.90 0.04 -1.29", "O 0.14 1.12 -1.33", "O 2.17 -1.60 0.58", "O 1.88 1.49 0.60", "Al -1.28 1.43 1.33", "O 2.63 -0.12 -1.69", "Al -1.07 -1.60 -0.82", "Al -1.29 -1.54 1.95", "O 0.46 -1.46 -1.75", "Al 3.53 -1.49 -0.79"]}, "Bader_charges_and_volumes_in_HSE06": "Mg +1.73 e and 4.4 Å³; C -0.51 e and 11.0 Å³; the perfect host's Al +2.59 e and 3.1 Å³; the perfect host's O -1.72 e and 12.0 Å³", "elastic_dipole_eV": {"HSE06": [10.7, 17.3, 12.8, 3.7, 0.0, -6.9], "DD-r²SCAN": [11.1, 18.1, 12.9, 3.9, -0.2, -7.2], "r²SCAN": [10.9, 17.4, 12.9, 3.7, -0.2, -6.8]}, "relaxation_volume_Å3": {"HSE06": 8.4, "DD-r²SCAN": 8.1, "r²SCAN": 8.6}, "relaxation_volume_with_the_Fermi_level_at_the_conduction_band_Å3": {"HSE06": 16.7, "DD-r²SCAN": 16.1, "r²SCAN": 16.5}, "slopes_of_the_formation_energy": {"meV_per_%_of_biaxial_strain": {"(0 0 1)": {"HSE06": -219, "DD-r²SCAN": -229, "r²SCAN": -222}}, "meV_per_%_of_strain_under_uniaxial_stress": {"[1 0 0]": {"HSE06": -27, "DD-r²SCAN": -28, "r²SCAN": -29}, "[0 1 0]": {"HSE06": -179, "DD-r²SCAN": -187, "r²SCAN": -178}, "[1 1 0]": {"HSE06": -24, "DD-r²SCAN": -27, "r²SCAN": -27}}}}, {"charge": 0, "net_spin_μB": 1, "structure_in_HSE06": {"point_group_within_0.04_Å": "1", "in_words": "One C has 1 O at 1.56 Å and 3 Al at 1.94 to 2.05 Å, and lies 0.59 Å from a site of O, which in the perfect crystal has 4 neighbours at a mean 1.91 Å. One Mg has 5 O at 1.93 to 2.16 Å and 2 Al at 2.73 to 2.75 Å, and lies on a site of Al, which in the perfect crystal has 6 neighbours at a mean 1.91 Å. The host's other largest moves are O by 0.66 Å. The largest moments, in μB, are 0.57 on C.", "nearest_atoms_Å": ["C -0.54 0.59 0.92", "Mg 0.54 -0.59 -0.92", "O -0.99 -0.24 2.16", "O 1.35 -2.16 -1.72", "Al -1.94 0.80 -0.41", "O 1.54 0.90 -1.67", "O -1.22 -0.43 -1.73", "Al 0.83 -0.56 1.80", "Al 0.61 2.21 1.42", "O -0.12 -1.88 0.54", "O 2.13 -0.56 0.54", "Al 0.60 -3.29 -0.36"]}, "Bader_charges_and_volumes_in_HSE06": "C -1.13 e and 12.6 Å³; Mg +1.74 e and 4.4 Å³", "elastic_dipole_eV": {"HSE06": [21.4, 13.3, 11.4, 2.7, 5.4, 0.4], "DD-r²SCAN": [22.5, 13.9, 11.8, 2.9, 5.9, 0.4], "r²SCAN": [21.2, 13.0, 11.2, 2.8, 5.5, 0.5]}, "relaxation_volume_Å3": {"HSE06": 9.5, "DD-r²SCAN": 9.2, "r²SCAN": 9.4}, "slopes_of_the_formation_energy": {"meV_per_%_of_biaxial_strain": {"(0 0 1)": {"HSE06": -292, "DD-r²SCAN": -307, "r²SCAN": -289}}, "meV_per_%_of_strain_under_uniaxial_stress": {"[1 0 0]": {"HSE06": -151, "DD-r²SCAN": -159, "r²SCAN": -150}, "[0 1 0]": {"HSE06": -82, "DD-r²SCAN": -88, "r²SCAN": -81}, "[1 1 0]": {"HSE06": -74, "DD-r²SCAN": -78, "r²SCAN": -75}}}}, {"charge": -1, "net_spin_μB": 2, "structure_in_HSE06": {"point_group_within_0.04_Å": "1", "in_words": "One C has 3 Al at 1.90 to 2.07 Å and 1 Mg at 2.19 Å, and lies 0.17 Å from a site of O, which in the perfect crystal has 4 neighbours at a mean 1.91 Å. One Mg has 5 O at 1.93 to 2.16 Å, 1 C at 2.19 Å and 2 Al at 2.76 to 2.77 Å, and lies on a site of Al, which in the perfect crystal has 6 neighbours at a mean 1.91 Å. The largest moments, in μB, are 1.21 on C, 0.11 on Al and 0.11 on Al.", "nearest_atoms_Å": ["C -0.41 0.69 0.75", "Mg 0.41 -0.69 -0.75", "Al -2.04 0.68 -0.24", "Al 0.52 2.14 1.62", "O 1.22 -2.26 -1.51", "O -1.35 -0.55 -1.57", "O 1.43 0.80 -1.49", "Al 0.51 -0.65 2.03", "O -0.28 -1.95 0.75", "O 1.95 -0.65 0.77", "Al 0.45 -3.38 -0.14"]}, "Bader_charges_and_volumes_in_HSE06": "C -1.66 e and 14.5 Å³; Mg +1.73 e and 4.3 Å³", "elastic_dipole_eV": {"HSE06": [21.1, 16.1, 11.9, 1.9, 5.0, 1.8], "DD-r²SCAN": [22.1, 16.9, 12.7, 2.1, 5.4, 1.9], "r²SCAN": [20.8, 15.7, 11.4, 1.9, 4.9, 1.9]}, "relaxation_volume_Å3": {"HSE06": 10.1, "DD-r²SCAN": 9.9, "r²SCAN": 9.9}, "relaxation_volume_with_the_Fermi_level_at_the_conduction_band_Å3": {"HSE06": 1.9, "DD-r²SCAN": 1.8, "r²SCAN": 2.0}, "slopes_of_the_formation_energy": {"meV_per_%_of_biaxial_strain": {"(0 0 1)": {"HSE06": -314, "DD-r²SCAN": -329, "r²SCAN": -311}}, "meV_per_%_of_strain_under_uniaxial_stress": {"[1 0 0]": {"HSE06": -139, "DD-r²SCAN": -146, "r²SCAN": -139}, "[0 1 0]": {"HSE06": -83, "DD-r²SCAN": -88, "r²SCAN": -82}, "[1 1 0]": {"HSE06": -108, "DD-r²SCAN": -114, "r²SCAN": -108}}}}], "levels": [{"transition": "(+1/0)", "notes": ["These charges' lowest forms are different centres, on unlike sites, along unlike axes or with their parts exchanged. So this level and its shifts hold only if the defect can move from one to the other."], "above_the_valence_band_eV": {"HSE06": 3.33, "DD-r²SCAN": 4.24, "r²SCAN": 2.33}, "growth_of_its_distance_from_the_valence_band_meV_per_GPa": {"HSE06": 6, "DD-r²SCAN": 7, "r²SCAN": 5}, "growth_of_its_distance_from_the_conduction_band_meV_per_GPa": {"HSE06": 45, "DD-r²SCAN": 43, "r²SCAN": 44}}, {"transition": "(0/-1)", "above_the_valence_band_eV": {"HSE06": 3.38, "DD-r²SCAN": 4.26, "r²SCAN": 2.46}, "growth_of_its_distance_from_the_valence_band_meV_per_GPa": {"HSE06": 4, "DD-r²SCAN": 4, "r²SCAN": 3}, "growth_of_its_distance_from_the_conduction_band_meV_per_GPa": {"HSE06": 47, "DD-r²SCAN": 46, "r²SCAN": 46}}], "agreement_of_the_methods": "Each of the defect's volumes and slopes has 3 methods. Of the 21 that aren't close to zero, they agree on every sign, and their range is a median 5% of the largest size. They agree on the order of the charges' volumes. With r²SCAN in VASP at 600 eV, on the same lattice, elastic constants and k-points, the relaxation volume of the charge 0 is 9.5 Å³ against 9.4, which differs by 0% of the host's volume per atom. Its dipole's components change by up to 0.1 eV and its principal values by 0.1, of at most 23.9.", "series_in_HSE06": {"hydrostatic_pressure": {"volume_change_%": [-1.5, 0.0, 1.5], "pressure_GPa": [3.99, 0.0, -3.74], "band_gap_eV": [8.369, 8.17, 7.973], "charge_+1": {"change_in_formation_energy_meV": [202, 0, -205], "the_same_at_the_conduction_band_meV": [401, 0, -402], "mean_distance_from_Mg_to_its_4_nearest_O_Å": [1.956, 1.965, 1.974], "mean_distance_from_C_to_its_2_nearest_O_Å": [1.537, 1.539, 1.542]}, "charge_0": {"change_in_formation_energy_meV": [228, 0, -228], "mean_distance_from_C_to_its_1_nearest_O_Å": [1.561, 1.561, 1.562], "mean_distance_from_Mg_to_its_5_nearest_O_Å": [1.995, 2.007, 2.019]}, "charge_-1": {"change_in_formation_energy_meV": [244, 0, -242], "mean_distance_from_C_to_its_3_nearest_Al_Å": [1.956, 1.967, 1.978], "mean_distance_from_Mg_to_its_4_nearest_O_Å": [1.967, 1.979, 1.99]}, "(+1/0)_between_different_centres_above_the_valence_band_eV": [3.355, 3.329, 3.305], "(0/-1)_above_the_valence_band_eV": [3.398, 3.382, 3.368]}, "biaxial_strain_on_(0 0 1)": {"strain_%": [-2.0, -1.0, 0.0, 1.0, 2.0], "stress_GPa": [-13.01, -6.29, 0.0, 5.88, 11.37], "volume_change_per_unit_strain": 1.52, "band_gap_eV": [8.594, 8.408, 8.17, 7.843, 7.519], "rise_of_the_valence_top_beyond_its_mean_slope_meV": [222, 88, 0, -2, -6], "charge_+1": {"change_in_formation_energy_meV": [645, 303, 0, -224, -458], "the_same_at_the_conduction_band_meV": [1069, 541, 0, -551, -1109], "mean_distance_from_Mg_to_its_4_nearest_O_Å": [1.94, 1.953, 1.965, 1.977, 1.989], "mean_distance_from_C_to_its_2_nearest_O_Å": [1.533, 1.536, 1.539, 1.542, 1.545]}, "charge_0": {"change_in_formation_energy_meV": [569, 288, 0, -296, -599], "mean_distance_from_C_to_its_1_nearest_O_Å": [1.567, 1.564, 1.561, 1.558, 1.554], "mean_distance_from_Mg_to_its_5_nearest_O_Å": [1.979, 1.993, 2.007, 2.022, 2.037]}, "charge_-1": {"change_in_formation_energy_meV": [390, 223, 0, -317, -638], "mean_distance_from_C_to_its_3_nearest_Al_Å": [1.944, 1.955, 1.967, 1.979, 1.991], "mean_distance_from_Mg_to_its_4_nearest_O_Å": [1.952, 1.965, 1.979, 1.992, 2.007]}, "(+1/0)_between_different_centres_above_the_valence_band_eV": [3.253, 3.315, 3.329, 3.257, 3.188], "(0/-1)_above_the_valence_band_eV": [3.203, 3.317, 3.382, 3.36, 3.343], "notes": ["At -2%, the two levels of the charge 0 are in reverse order, so these forms give it no stable range there, though another of its centres might."]}, "uniaxial_stress_along_[1 0 0]_unless_another_is_named": {"strain_%": [-1.0, 0.0, 1.0], "stress_GPa": [-4.3, 0.0, 4.23], "volume_change_per_unit_strain": 0.53, "band_gap_eV": [8.242, 8.17, 8.053], "rise_of_the_valence_top_beyond_its_mean_slope_meV": [40, 0, 0], "charge_+1": {"direction": ["[1 1 0]", null, "[0 1 0]"], "change_in_formation_energy_meV": [63, 0, -180], "the_same_at_the_conduction_band_meV": [135, 0, -297], "mean_distance_from_Mg_to_its_4_nearest_O_Å": [1.963, 1.965, 1.973], "mean_distance_from_C_to_its_2_nearest_O_Å": [1.538, 1.539, 1.539]}, "charge_0": {"direction": ["[1 1 0]", null, "[1 0 0]"], "change_in_formation_energy_meV": [71, 0, -150], "mean_distance_from_C_to_its_1_nearest_O_Å": [1.561, 1.561, 1.561], "mean_distance_from_Mg_to_its_5_nearest_O_Å": [2.003, 2.007, 2.015]}, "charge_-1": {"direction": ["[0 1 0]", null, "[1 0 0]"], "change_in_formation_energy_meV": [41, 0, -141], "mean_distance_from_C_to_its_3_nearest_Al_Å": [1.963, 1.967, 1.972], "mean_distance_from_Mg_to_its_4_nearest_O_Å": [1.976, 1.979, 1.984]}, "(+1/0)_between_different_centres_above_the_valence_band_eV": [3.337, 3.329, 3.359], "(0/-1)_above_the_valence_band_eV": [3.352, 3.382, 3.391]}}, "run_times": ["HSE06 relaxation and search for lower states of the perfect supercell, in our DFT code (190 atoms): 35 s on one H200.", "HSE06 relaxation and search for lower states, in our DFT code, 3 runs (190 atoms): 27 to 29 s each on one H100.", "HSE06 relaxations and searches for lower states under strain of the perfect supercell, in our DFT code (190 atoms): 43 s on one H100.", "HSE06 relaxations and searches for lower states under strain of the perfect supercell, in our DFT code, 4 runs (190 atoms): 38 to 74 s each on one H200.", "HSE06 relaxations and searches for lower states under strain, in our DFT code, 3 runs (190 atoms): 157 to 183 s each on one H100.", "DD-r²SCAN relaxation and search for lower states of the perfect supercell, in our DFT code (190 atoms): 36 s on one H200.", "DD-r²SCAN relaxation and search for lower states, in our DFT code, 3 runs (190 atoms): 34 to 38 s each on one H100.", "r²SCAN relaxation and search for lower states of the perfect supercell, in our DFT code (190 atoms): 118 s on 8 vCPUs (AMD EPYC).", "r²SCAN relaxation and search for lower states, in our DFT code, 3 runs (190 atoms): 196 to 242 s each on 8 vCPUs (AMD EPYC 9755)."]}